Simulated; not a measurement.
{"property": "nucleation of a metal on a surface: a small cluster, flat against heaped", "metal": "Rh", "atoms": 5, "substrate": "bare rutile TiO₂(110)", "series": ["Rh clusters on bare rutile TiO₂(110), by the number of atoms", "Clusters of 5 atoms on bare rutile TiO₂(110), by the metal", "Clusters of 5 Rh atoms, by the substrate"], "slab": "The slab was cut from the bulk crystal, with 3 trilayers, of which the lowest is held. Its back has split water, which stands in for the crystal below. Its cell has 126 atoms. Binding on this face swings with the number of layers. The slab's highest filled level lies in its lower half, about 0.3 eV inside the upper half's gap.", "method": "Plane-wave PAW DFT, with a dipole correction, a 2×2 k-mesh and 0.03 eV of Gaussian smearing, from which the energies are extrapolated to none. r²SCAN+rVV10 (cutoff 570 eV) chose the structures. PBEsol (510 eV) and rev-vdW-DF2 (510 eV) relaxed those again wherever they give a value, with no wider search. All are on r²SCAN+rVV10's lattice. In the DFT code each final energy had a search for lower electronic states with collinear spins, which doesn't try every magnetic order. There is no spin–orbit, zero-point or thermal term, and no vibrations were calculated. The free atom is in each method's lowest state, which needn't be the real atom's.", "search": "The learned potentials PET-MAD-S v1.6.0 and PET-OMat-S v1.0.0 (with D3) and a third one relaxed 470 random, grown and altered starts, and any that split or came within 4.3 Å of its periodic image was dropped. r²SCAN+rVV10 at 450 eV on a 1×1 k-mesh shifted off Γ began to relax 26 of their low structures, and went on with 9, of which 4 had the full settings. A potential also chose some of the relaxations' steps, but every structure here ends on DFT's own forces (at most 0.06 eV/Å, or 0.08 in the other relaxed methods).", "definitions": "A cluster is heaped if an atom sits on top of others, or stands over 1.2 Å above one and clearly further from the slab, so an upright one counts. Any other is called flat, and can be tilted, puckered or even three-dimensional. Either may be a saddle. One under which a bond of the slab has parted counts apart, as reacted. Reactions, alloying and defects weren't searched for. But for their difference, the energies are of the lower of flat and heaped, and a positive binding is a gain.", "known_errors": "This method missed our own marks against measurements. In r²SCAN+rVV10, dimers' binding on metals had a median error of 47% (0.09 eV; always guessing the measured median gives 34%), too strong in 6 of 14, with the right sign in 10 of 11 changes over 0.1 eV. Lone atoms' binding, nearly all on metals, had a median error of 26% (0.53 eV; always guessing the measured median gives 15%), too strong in 21 of 26, with the right sign in 48 of 62 changes over 0.1 eV. Whether the flat cluster of six is the lower gave the observed wetting in 50 of 59 pairs, and wrongly said 'wets' in 9 and 'does not wet' in 0, while guessing that metals alone are wetted gets 50. No nitride, silica or passivated face was among these. A search of twice the effort from another seed, on 25 random pairs of this sort, ended over 0.1 eV lower for 8 of 129 structures and as much higher for 1 (by at most 1.2 eV, or 11% of that one's binding against free atoms). It found 6 forms that the first hadn't, and missed 3. With a denser mesh (and a metal one layer thicker) or a wider sheet, the binding per atom of 12 clusters of four against free atoms moved by at most 0.09 eV (2%). Heaped less flat moved by at most 0.11 eV (10% of its mean size), but for one case whose new search missed the lowest heap, by 2.0 eV.", "doubts": ["Some of these results are doubtful; see the notes after them."], "energies_eV": {"heaped less flat, for the whole cluster (positive if flat is lower)": {"r²SCAN+rVV10": -0.82, "PBEsol": -0.97, "rev-vdW-DF2": -1.12}, "binding per atom, against lone adatoms": {"r²SCAN+rVV10": 1.18, "PBEsol": 1.39, "rev-vdW-DF2": 1.31}, "binding of the last atom, against a lone adatom": {"r²SCAN+rVV10": 1.8, "PBEsol": 2.24, "rev-vdW-DF2": 2.07}, "energy per atom over the bulk metal": {"r²SCAN+rVV10": 1.96, "PBEsol": 2.09, "rev-vdW-DF2": 1.96}, "binding per atom, against free atoms": {"r²SCAN+rVV10": 3.83, "PBEsol": 4.59, "rev-vdW-DF2": 4.15}, "binding against two clusters, of 3 and 2 atoms": {"r²SCAN+rVV10": 2.19, "PBEsol": 2.66, "rev-vdW-DF2": 2.6}}, "agreement_on_the_sign": {"heaped less flat, for the whole cluster (positive if flat is lower)": "all 3 methods agree", "binding per atom, against lone adatoms": "all 3 methods agree"}, "structures_in_r²SCAN+rVV10": {"surface_cell_ang": [[10.97, 0.0], [3.31, 10.46]], "flat": {"shape": "planar", "raised_atoms": 0, "distances_between_neighbours_ang": [2.45, 2.53, 2.54, 2.57, 2.6, 2.62, 2.63], "each_atom's_nearest_in_the_slab_ang": ["O 2.07, Ti 2.25", "O 2.13, Ti 2.44", "O 2.12, O 2.39", "O 2.25, O 2.57", "O 1.99, O 2.14"], "heights_over_the_clean_slab's_highest_atom_but_H_ang": [0.76, 0.88, 0.78, 0.99, 0.63], "largest_move_of_a_slab_atom_but_H_ang": 0.61, "bader_charge_e": 0.91, "atoms'_Hirshfeld_moments_muB": [-0.1, 0.3, 1.1, 1.4, 0.0], "moment_of_the_cell_muB": 3.0, "highest_filled_and_lowest_empty_level_on_the_mesh_from_the_vacuum_eV": [-5.13, -4.45], "binding_within_the_cluster_lifted_off_and_frozen_eV": 11.21, "binding_of_that_frozen_cluster_to_the_slab_eV": 7.13, "distance_to_its_periodic_image_ang": 6.5, "atoms_from_its_middle_ang": ["Rh -1.40 -2.23 -0.04", "Rh 0.49 -0.68 0.07", "Rh 0.24 1.84 -0.03", "Rh -1.90 0.34 0.18", "Rh 2.56 0.74 -0.18"], "nearest_slab_atoms_ang": ["O 2.12 0.31 -2.07", "O -0.47 -3.93 -0.79", "O 0.58 2.34 -2.06", "O 1.84 -2.07 -0.82", "O 4.30 -0.35 -0.77", "O -1.86 0.52 -2.06", "Ti -2.25 -1.43 -1.97", "O -1.74 2.92 -0.80", "Ti 0.08 0.36 -2.10", "O -4.11 1.20 -0.78", "Ti 2.51 2.24 -2.26", "O -2.86 -3.33 -2.00", "O -0.33 -1.50 -2.54", "Ti 3.22 -1.43 -2.00", "O 4.46 2.08 -1.95", "O 0.54 4.68 -0.82", "Ti 0.69 -3.02 -2.00", "Ti -3.03 2.16 -1.95", "Ti -0.71 3.95 -1.99", "Ti -1.63 -4.91 -1.94"]}, "heaped": {"shape": "three-dimensional", "raised_atoms": 1, "distances_between_neighbours_ang": [2.37, 2.44, 2.5, 2.5, 2.5, 2.51, 2.55, 2.57], "each_atom's_nearest_in_the_slab_ang": ["O 2.15, O 2.34, Ti 2.39", "O 2.07", "O 2.13", "O 2.10", "Ti 4.26"], "heights_over_the_clean_slab's_highest_atom_but_H_ang": [0.76, 1.14, 1.11, 0.98, 2.79], "largest_move_of_a_slab_atom_but_H_ang": 0.5, "bader_charge_e": 0.8, "atoms'_Hirshfeld_moments_muB": [0.3, 0.3, 0.7, 0.9, 0.9], "moment_of_the_cell_muB": 3.0, "highest_filled_and_lowest_empty_level_on_the_mesh_from_the_vacuum_eV": [-4.71, -4.24], "binding_within_the_cluster_lifted_off_and_frozen_eV": 12.84, "binding_of_that_frozen_cluster_to_the_slab_eV": 6.32, "distance_to_its_periodic_image_ang": 7.5, "atoms_from_its_middle_ang": ["Rh 0.37 1.67 -0.60", "Rh 1.67 -0.43 -0.22", "Rh -0.31 -1.73 -0.25", "Rh -1.72 0.34 -0.37", "Rh -0.02 0.16 1.44"], "nearest_slab_atoms_ang": ["O 2.86 -1.67 -1.38", "O -3.13 1.54 -1.36", "O 0.48 -3.38 -1.35", "O -0.80 3.30 -1.36", "O 1.57 2.69 -2.33", "Ti 1.12 0.67 -2.63", "Ti -1.34 -0.95 -2.50", "O -0.89 0.93 -2.96", "O 0.59 -1.12 -2.86", "O -3.33 -0.86 -2.52", "O -1.87 -2.86 -2.53", "O 3.07 0.72 -2.62", "Ti -1.97 2.45 -2.60", "Ti 0.33 4.35 -2.46", "Ti 1.78 -2.71 -2.60"]}}, "lone_adatom": {"binding_against_the_free_atom_eV": {"r²SCAN+rVV10": 2.65, "PBEsol": 3.2, "rev-vdW-DF2": 2.84}, "in_r²SCAN+rVV10": {"each_atom's_nearest_in_the_slab_ang": ["O 2.12, O 2.14, Ti 2.29"], "heights_over_the_clean_slab's_highest_atom_but_H_ang": [0.61], "largest_move_of_a_slab_atom_but_H_ang": 0.24, "bader_charge_e": 0.39, "atoms'_Hirshfeld_moments_muB": [0.9], "moment_of_the_cell_muB": 1.0, "highest_filled_and_lowest_empty_level_on_the_mesh_from_the_vacuum_eV": [-5.93, -4.59]}}, "free_atom's_unpaired_electrons": {"r²SCAN+rVV10": 3.0, "PBEsol": 3.0, "rev-vdW-DF2": 3.0, "HSE06+D3(BJ)": 3.0}, "bulk_metal_cohesive_energy_eV": {"r²SCAN+rVV10": 5.79, "PBEsol": 6.67, "rev-vdW-DF2": 6.11}, "clean_slab_in_r²SCAN+rVV10": {"band_edges_from_the_vacuum_on_a_2x2_mesh_through_Gamma_eV": [-7.53, -5.3]}, "other_runs": "Those of the lone adatom, the clean slab and the other references are in this pair's record of two atoms, and each smaller cluster's in its own.", "notes_on_the_results": {"doubts": ["The program questioned the state or energy of the heaped cluster in r²SCAN+rVV10 (unconfirmed_state)."]}, "run_times": ["relaxations with a learned potential, and not DFT, 5 runs (131 atoms): 2 to 40 s each on one shared H100.", "search for a cluster's structures on the learned potential PET-MAD-S v1.6.0 (131 atoms): 1,433 s on 8 vCPUs (AMD EPYC).", "search for a cluster's structures on the learned potential PET-OMat-S v1.0.0 (131 atoms): 1,005 s on 8 vCPUs (AMD EPYC).", "r²SCAN+rVV10 points of a first look at a cluster, in the DFT code, 17 runs (131 atoms): 183 to 889 s each on 8 vCPUs (AMD EPYC, Intel Xeon).", "r²SCAN+rVV10 points of a first look at a cluster (first steps chosen on PET-MAD-S v1.6.0, corrected to them), in the DFT code, 6 runs (131 atoms): 249 to 910 s each on 8 vCPUs (AMD EPYC, Intel Xeon).", "r²SCAN+rVV10 points of a first look at a cluster (first steps chosen on PET-OMat-S v1.0.0, corrected to them), in the DFT code, 3 runs (131 atoms): 225 to 566 s each on 8 vCPUs (AMD EPYC, Intel Xeon).", "r²SCAN+rVV10 points that relax a cluster (first steps chosen on PET-OMat-S v1.0.0, corrected to them), in the DFT code, 2 runs (131 atoms): 476 to 556 s each on 8 vCPUs (AMD EPYC, Intel Xeon).", "r²SCAN+rVV10 points that relax a cluster (first steps chosen on PET-MAD-S v1.6.0, corrected to them), in the DFT code, 4 runs (131 atoms): 345 to 1,210 s each on 8 vCPUs (AMD EPYC, Intel Xeon).", "r²SCAN+rVV10 points that relax a cluster, in the DFT code, 3 runs (131 atoms): 393 to 1,793 s each on 8 vCPUs (Intel Xeon).", "r²SCAN+rVV10 points that relax a cluster, with the search for lower states, in the DFT code, 2 runs (131 atoms): 986 to 1,626 s each on 16 vCPUs (AMD EPYC).", "r²SCAN+rVV10 points that relax a cluster, with the search for lower states (first steps chosen on PET-MAD-S v1.6.0, corrected to them), in the DFT code (131 atoms): 1,025 s on 16 vCPUs (AMD EPYC).", "r²SCAN+rVV10 points that relax a cluster, with the search for lower states (first steps chosen on PET-OMat-S v1.0.0, corrected to them), in the DFT code (131 atoms): 1,550 s on 16 vCPUs (AMD EPYC).", "PBEsol points that relax a cluster, with the search for lower states, in the DFT code (131 atoms): 880 s on 16 vCPUs (AMD EPYC).", "rev-vdW-DF2 points that relax a cluster, with the search for lower states, in the DFT code (131 atoms): 1,027 s on 16 vCPUs (Intel Xeon).", "r²SCAN+rVV10 single points of a cluster lifted off its slab, with the search for lower states, in the DFT code, 2 runs (5 atoms): 555 to 593 s each on 8 vCPUs (Intel Xeon).", "PBEsol points that relax a cluster, with the search for lower states (first steps chosen on PET-OMat-S v1.0.0, corrected to them), in the DFT code (131 atoms): 658 s on 16 vCPUs (Intel Xeon).", "rev-vdW-DF2 points that relax a cluster, with the search for lower states (first steps chosen on PET-OMat-S v1.0.0, corrected to them), in the DFT code (131 atoms): 701 s on 16 vCPUs (AMD EPYC)."]}